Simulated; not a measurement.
{"formula": "KAuCO3", "space_group": "Ibca", "property": "Bader charges", "method": {"name": "r²SCAN, with Bader's analysis of the density", "program": "our DFT code", "known_error": "In our tests on over 100 crystals, our DFT code's and VASP's mean charges of an element differed by 0.01 e in the median, and by about 0.3 e at most, in perchlorates, where our DFT code's match a calculation with all the electrons."}, "notes": ["Sites are numbered by element in the order of the structure's list, and are given only where an element's atoms differ by 0.05 e or more.", "A Bader charge is not an oxidation state: in a salt it's usually smaller, and in an alloy it also counts how the atoms share the space.", "Our own script averages the atoms' charges, and gives any maximum of the density on a bond between two like atoms of a non-metal or metalloid to those atoms.", "The values leave out spin–orbit coupling.", "The remaining notes are on the crystal's structure and ground state.", "In our tests on compounds of Rh, Ir, Pd, Pt or Au with oxygen or a halogen, the gap in r²SCAN was typically 30 to 50% narrower than HSE06's, which may itself be too wide."], "structure": {"cell": {"a": 5.695, "b": 5.96, "c": 20.456}, "sites": [["K", "8e", 0, 0.25, 0.1801], ["Au", "8d", 0.25, 0.1434, 0], ["C", "8e", 0, 0.25, 0.3731], ["O", "8e", 0, 0.25, 0.3109], ["O", "16f", 0.1529, 0.1258, 0.9029]], "relaxed_in": "r²SCAN", "starting_structure": "a guess, made by putting other elements into another crystal's structure, and relaxing or resizing it with learned potentials"}, "values": {"mean_charges_e": {"K": 0.88, "Au": 0.49, "C": 2.33, "O": -1.23}, "charges_of_unlike_sites_e": {"O1": -1.32, "O2": -1.19}, "mean_basin_volumes_Å3": {"K": 19.1, "Au": 20.8, "C": 3.0, "O": 14.6}}, "ground_state": {"method": "r²SCAN", "program": "our DFT code", "energy_above_hull_meV_per_atom": 0, "magnetic_order": "none"}, "run_times": {"this_property": ["Our DFT code, r²SCAN single point with Bader charges (24 atoms, 147 k-points): 16 s on 16 vCPUs (Intel Xeon)."]}}